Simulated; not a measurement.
{"film": "amorphous In–Ga–Zn oxide (In:Ga:Zn = 4:1:1)", "defect": "one H in an oxygen vacancy", "series": "Single H atoms in oxygen vacancies in amorphous In–Ga–Zn oxide (In:Ga:Zn = 4:1:1), from site to site", "method": "Plane-wave PAW DFT in our DFT code, at the one k-point (¼, ¼, ¼) and at the film's own fixed lattice. r²SCAN found the structures, with the middle of a smooth cutoff at 330 eV in the searches and then at 540 eV. HSE06, DD-PBE0 and HISS are single points at those structures, at 510 eV. DD-PBE0 has 1/ε∞ = 0.257 of exact exchange, by the film's calculated ε∞, and HISS is a double range-separated hybrid. An even number of electrons was relaxed without spin, and then tested for a lower magnetic state in r²SCAN, but in the hybrids only at saddles with a narrow gap. \"HSE06, relaxed\" is no single point, but has each structure converged again in HSE06. At each charge DFT relaxed starting structures about the site, and for a full shell that stayed there a learned potential proposed more. The lowest form at the site was taken, which needn't be the lowest in the cell. Where hops were searched, it then settled, step by step, into any lower minimum that it reaches with its electrons kept, either over less than 0.2 eV or, if that minimum is no hop away, by a way no higher than its lowest hop. Values are for the settled form unless they say otherwise. Only forms with the H on metal were searched, and a hydroxyl beside trapped electrons may lie lower. Further electrons count as the defect's if a metal within 4.2 Å of the H has a good share of them, so their trap may be a new bond beside it. Some starts at −1 moved metals or an O by 1 to 3 Å to make room for one, and how fast such a form arises is unknown. The learned potential followed up only the first round of those starts, and only where that gave a new or lower form. A hop moves an O or H by over 1.5 Å to another site, or changes what an H is bonded to. It keeps any trapped electrons at every minimum and saddle on its way, and in r²SCAN has a barrier back of at least 0.15 eV. Its barrier is r²SCAN's highest saddle over the start, with no zero-point energy or correction for images. Where it has several, those within 0.1 eV of that one were tested too, and some lower ones, as where its prefactor is large. Its rate adds the waiting time over any of them that lengthens the wait by a quarter or more in some method. An untested one may still be the slowest. A rate is along that one way, and counts no time in any minimum but the start. A hop's end may fall further. A single hop may be undone, so these aren't the activation energies of diffusion. Climbing-image nudged elastic bands (NEBs) ran towards the likeliest neighbouring minima. A saddle was sought at each hump, and any that converged was relaxed down both sides, until saddles, or NEBs with no hump, joined the two ends, or a few rounds had run. The lowest hops found are given, with each sort of end in turn. Rates are from harmonic transition-state theory with quantum modes and no thermal expansion, times Skodje and Truhlar's tunnelling factor for a parabolic barrier. A prefactor is one saddle's rate divided by exp(−barrier/kT), so it includes the zero-point energy, which the barrier leaves out. Every method's rate has r²SCAN's prefactor, in which any other mode within 15 cm⁻¹ of zero counts as 15. The modes are the whole cell's, at the lower cutoff. Structures and charges are r²SCAN's. In, Ga and Zn count as bonded to O within 2.65, 2.35 and 2.5 Å, and to H within 2.45, 2.2 and 2.25. A bond to O is broken or made if it passes that by 0.15 Å on both sides. Coordinates are in Å from the O, the vacant site, the H or the middle of two H.", "film's_making": "The film is modelled by 7 cubic, periodic and stoichiometric cells of 174 atoms, with no surface and no hydrogen of their own. A learned potential cooled each from a melt, at 10 K/ps from 1,900 to 700 K, at no pressure. 1 more of this film's cells was dropped for beginning to crystallise. r²SCAN relaxed the cells to zero pressure, though a cube keeps a shear stress of about 1 GPa, and aged them: it put a vacancy (neutral, and +2) or a proton at each O, or a hydride beside each metal atom, relaxed, undid that and relaxed again, and kept any form that was over 0.04 eV lower with no O–O or metal–metal bond. A wider search can still find lower ones. A sputtered or ALD film isn't made so, and its structure may differ.", "known_errors": "At 34 sites r²SCAN's search was repeated with twice the effort and another seed. Of their 50 lowest barriers, 37 stayed within 0.05 eV. The rest moved by a median of 24%, and three several-fold, mostly as the defect began in another form. At the full cutoff and with opposite finite differences, 12 hops' r²SCAN prefactors moved by 0.08 of a decade (root mean square; 20%), but the harmonic approximation itself wasn't tested. Converged again in cells eight times as large, in r²SCAN at the lower cutoff, 61 barriers moved by 0.10 eV (root mean square; 12% of their mean), and most where the defect rearranges the film widely. Nine more had saddles whose filled level lay over r²SCAN's conduction edge or within 0.3 eV of it, and at least four of those ionised. Even with their electrons kept at the defect, the nine fell by 25% on average (17% in HSE06 at those structures), and two by over 75%. At the same structures, 31 r²SCAN barriers differed in VASP by 0.05 eV (root mean square; 6%). Against the RPA at the same structures, 36 barriers of defects with H were on average 12% lower in r²SCAN, and 7 to 8% in HSE06 and DD-PBE0, while HISS's scattered by 12%. For 24 of bare vacancies, the root mean square difference was 5% in HSE06 and DD-PBE0, 10% in r²SCAN and 14% in HISS.", "lab_check": "We found no measured barrier or rate that is known to be this defect's, so these values are unchecked. Models of films' anneals and transistors' drift that were built on like calculations have missed their tests against measurements.", "cell": {"atoms": "In48 Ga12 Zn12 O102", "side_Å": 13.16, "film's_density_g/cm³": 6.37}, "site": "cell 1, site 134 (In2Ga2), an O that was chosen at random, apart from its cell's others", "charges": [{"charge": "+1", "start": {"vacant_O_site_in_the_perfect_film": {"its_metals_(and_how_many_O_each_has)": "Ga at 1.86 Å (5 O), Ga at 1.89 Å (5 O), In at 2.23 Å (6 O), In at 2.29 Å (6 O)", "Bader_charge_e": -1.32, "electron's_potential_energy_over_the_mean_at_O_eV": -0.57}, "hydrogen_is": "H on metal", "hydrogen": [{"nearest_O_Å": 2.601, "its_metals": "Ga at 1.69 Å (4 O), Ga at 1.93 Å (4 O), In at 2.42 Å (5 O)", "Bader_charge_e": -0.52}]}, "search": "36 relaxations at neighbouring places, 27 NEBs and 38 saddles", "ionising": "It can give electrons to the conduction band, as it becomes a hydroxyl. In r²SCAN the lowest such way found has its top 1.32 eV over the start. That is only an upper bound, and has no rate, since the band lies well over its true edge at this k-point.", "hops": [{"hop": "H moves among the metals", "saddles_on_the_way": 2, "H_moves_Å": [2.74], "film's_change": {"furthest_move": "O by 2.42 Å", "move_over_0.5_Å": "20 O and 7 In", "bonds_broken": "11 In–O, 1 Ga–O and 1 Zn–O", "bonds_made": "16 In–O and 3 Ga–O"}, "saddle": {"its_unstable_mode_moves_most": "H", "hydrogen": [{"nearest_O_Å": 2.213, "its_metals": "Ga at 1.56 Å (3 O), Ga at 1.96 Å (4 O)", "Bader_charge_e": -0.47}], "atoms_within_3.5_Å_of_the_moving_H_xyz": "H 0.00 0.00 0.00; Ga -1.29 -0.79 0.38; Ga 0.79 1.74 0.45; O 0.82 1.48 -1.43; O -1.06 -2.18 -0.82; O -0.41 1.75 1.89; O 2.41 0.86 0.60; In 1.15 -0.41 -2.37; O -0.89 -1.54 2.03; O -2.75 0.25 0.83; O 1.88 -2.05 -1.12; Zn 2.98 -0.88 -0.10; In -1.20 2.01 -2.14; O -2.49 0.22 -2.09; In 0.48 -3.28 0.08; Ga -2.32 2.06 1.52", "imaginary_wavenumber_cm⁻¹": 64}, "end": {"hydrogen_is": "H on metal", "hydrogen": [{"nearest_O_Å": 2.469, "its_metals": "In at 1.88 Å (5 O)", "Bader_charge_e": -0.47}]}, "end_over_the_start_eV": {"r²SCAN": -0.53, "HSE06": -0.36, "DD-PBE0": -0.36, "HISS": -0.14, "HSE06, relaxed": -0.38}, "barrier_eV": {"r²SCAN": 0.42, "HSE06": 0.63, "DD-PBE0": 0.64, "HISS": 0.84, "HSE06, relaxed": 0.61}, "barrier's_range_across_methods": {"eV": 0.43, "percent_of_their_mean": 68}, "zero-point_change_eV": -0.05, "rates": {"100 °C": {"prefactor_THz": 28.0, "log10_of_the_rate_per_second": {"r²SCAN": 7.8, "HSE06": 4.9, "DD-PBE0": 4.8, "HISS": 2.1, "HSE06, relaxed": 5.2}, "range_in_decades": 5.8, "H's_rate_over_D's": 0.8}, "250 °C": {"prefactor_THz": 27.0, "log10_of_the_rate_per_second": {"r²SCAN": 9.4, "HSE06": 7.3, "DD-PBE0": 7.3, "HISS": 5.3, "HSE06, relaxed": 7.5}, "range_in_decades": 4.1, "H's_rate_over_D's": 0.9}, "400 °C": {"prefactor_THz": 27.0, "log10_of_the_rate_per_second": {"r²SCAN": 10.3, "HSE06": 8.7, "DD-PBE0": 8.7, "HISS": 7.1, "HSE06, relaxed": 8.9}, "range_in_decades": 3.2, "H's_rate_over_D's": 0.9}}}, {"hop": "from H on metal to a hydroxyl", "saddles_on_the_way": 1, "H_moves_Å": [3.25], "film's_change": {"furthest_move": "O by 0.37 Å", "bonds_broken": "1 Zn–O"}, "saddle": {"its_unstable_mode_moves_most": "H", "hydrogen": [{"nearest_O_Å": 1.335, "next_O_Å": 2.44, "between_those_O_Å": 2.84, "nearest_O's_metals": "Ga at 1.91 Å (4 O), Ga at 2.00 Å (5 O)", "its_metals": "Ga at 1.75 Å (4 O), Ga at 1.98 Å (4 O)", "Bader_charge_e": -0.06}], "atoms_within_3.5_Å_of_the_moving_H_xyz": "H 0.00 0.00 0.00; O 0.14 0.63 1.17; Ga -0.79 -1.49 -0.47; Ga 1.76 0.91 0.18; Ga -1.80 1.10 1.14; O -2.27 -0.73 0.53; O 0.04 -2.38 1.12; O -1.43 2.18 -0.46; In -0.80 1.06 -2.32; O 2.56 -0.58 0.92; O -1.98 -0.84 -2.23; O 2.67 0.56 -1.47; In 1.22 -1.35 2.56; O 1.62 2.75 0.02; O -0.48 -3.08 -1.38; In 1.93 -1.17 -2.61", "imaginary_wavenumber_cm⁻¹": 1334}, "end": {"hydrogen_is": "a hydroxyl", "hydrogen": [{"nearest_O_Å": 0.98, "next_O_Å": 1.77, "between_those_O_Å": 2.62, "nearest_O's_metals": "Ga at 1.95 Å (5 O), Ga at 2.14 Å (4 O), Zn at 2.30 Å (4 O)", "Bader_charge_e": 0.58}], "trapped_electrons": {"of_the_highest_filled_level": "Ga with 3 O has 19% (and gains 0.65 e), Ga with 4 O has 15% (and gains 0.52 e)", "closest_of_those_metals": "Ga–Ga at 2.74 Å, against 3.31 in the perfect film"}}, "end_over_the_start_eV": {"r²SCAN": 0.14, "HSE06": 0.0, "DD-PBE0": 0.01, "HISS": 0.06}, "barrier_eV": {"r²SCAN": 1.64, "HSE06": 1.68, "DD-PBE0": 1.7, "HISS": 1.89, "HSE06, relaxed": 1.67}, "barrier's_range_across_methods": {"eV": 0.25, "percent_of_their_mean": 14}, "zero-point_change_eV": -0.05, "rates": {"100 °C": {"prefactor_THz": 950.0, "log10_of_the_rate_per_second": {"r²SCAN": -7.2, "HSE06": -7.7, "DD-PBE0": -8.0, "HISS": -10.5, "HSE06, relaxed": -7.6}, "range_in_decades": 3.3, "H's_rate_over_D's": 4.0}, "250 °C": {"prefactor_THz": 330.0, "log10_of_the_rate_per_second": {"r²SCAN": -1.3, "HSE06": -1.7, "DD-PBE0": -1.9, "HISS": -3.7, "HSE06, relaxed": -1.6}, "range_in_decades": 2.4, "H's_rate_over_D's": 2.1}, "400 °C": {"prefactor_THz": 230.0, "log10_of_the_rate_per_second": {"r²SCAN": 2.1, "HSE06": 1.8, "DD-PBE0": 1.6, "HISS": 0.2, "HSE06, relaxed": 1.8}, "range_in_decades": 1.9, "H's_rate_over_D's": 1.8}}, "notes": ["At the end, relaxing in HSE06 led to another structure, with a move of 0.8 Å, so that has no value."]}, {"hop": "from H on metal to a hydroxyl", "saddles_on_the_way": 1, "H_moves_Å": [2.57], "film's_change": {"furthest_move": "In by 0.68 Å", "move_over_0.5_Å": "1 In and 1 Ga", "bonds_made": "1 In–O"}, "saddle": {"its_unstable_mode_moves_most": "H", "hydrogen": [{"nearest_O_Å": 1.41, "next_O_Å": 2.4, "between_those_O_Å": 3.04, "nearest_O's_metals": "In at 2.10 Å (4 O), In at 2.21 Å (6 O), In at 2.31 Å (5 O)", "its_metals": "Ga at 1.67 Å (3 O), In at 2.16 Å (5 O)", "Bader_charge_e": -0.05}], "atoms_within_3.5_Å_of_the_moving_H_xyz": "H 0.00 0.00 0.00; O -1.22 0.04 -0.71; Ga 0.15 -0.69 1.52; In -0.05 2.03 -0.74; O 0.19 -2.33 0.57; O 1.30 0.87 -1.87; O -1.40 0.12 2.25; In 2.64 -0.33 -0.87; In -3.00 -0.05 0.59; In -1.50 -0.94 -2.55; O -0.64 2.95 1.17; O 0.87 -1.54 2.99", "imaginary_wavenumber_cm⁻¹": 1340}, "end": {"hydrogen_is": "a hydroxyl", "hydrogen": [{"nearest_O_Å": 0.983, "next_O_Å": 1.8, "between_those_O_Å": 2.74, "nearest_O's_metals": "In at 2.21 Å (5 O), In at 2.29 Å (6 O), In at 2.46 Å (5 O)", "Bader_charge_e": 0.59}], "trapped_electrons": {"of_the_highest_filled_level": "Ga with 3 O has 23% (and gains 0.85 e), Ga with 4 O has 9% (and gains 0.30 e)", "closest_of_those_metals": "Ga–Ga at 2.73 Å, against 3.31 in the perfect film"}}, "end_over_the_start_eV": {"r²SCAN": 0.24, "HSE06": 0.17, "DD-PBE0": 0.19, "HISS": 0.36}, "barrier_eV": {"r²SCAN": 1.72, "HSE06": 1.74, "DD-PBE0": 1.76, "HISS": 1.93, "HSE06, relaxed": 1.74}, "barrier's_range_across_methods": {"eV": 0.21, "percent_of_their_mean": 12}, "zero-point_change_eV": -0.06, "rates": {"100 °C": {"prefactor_THz": 390.0, "log10_of_the_rate_per_second": {"r²SCAN": -8.6, "HSE06": -8.9, "DD-PBE0": -9.2, "HISS": -11.4, "HSE06, relaxed": -8.9}, "range_in_decades": 2.8, "H's_rate_over_D's": 4.0}, "250 °C": {"prefactor_THz": 130.0, "log10_of_the_rate_per_second": {"r²SCAN": -2.5, "HSE06": -2.7, "DD-PBE0": -2.8, "HISS": -4.4, "HSE06, relaxed": -2.6}, "range_in_decades": 2.0, "H's_rate_over_D's": 2.1}, "400 °C": {"prefactor_THz": 90.0, "log10_of_the_rate_per_second": {"r²SCAN": 1.1, "HSE06": 0.9, "DD-PBE0": 0.8, "HISS": -0.5, "HSE06, relaxed": 0.9}, "range_in_decades": 1.5, "H's_rate_over_D's": 1.7}}, "notes": ["At the end, relaxing in HSE06 led to another structure, with a move of 0.9 Å, so that has no value."]}, {"hop": "from H on metal to a hydroxyl", "saddles_on_the_way": 2, "H_moves_Å": [2.6], "film's_change": {"furthest_move": "O by 0.68 Å", "move_over_0.5_Å": "2 O and 2 Ga", "bonds_broken": "2 In–O and 2 Ga–O", "bonds_made": "2 In–O, 1 Ga–O and 1 Zn–O"}, "saddle": {"its_unstable_mode_moves_most": "H", "hydrogen": [{"nearest_O_Å": 1.398, "next_O_Å": 2.56, "between_those_O_Å": 2.79, "nearest_O's_metals": "In at 2.15 Å (5 O), In at 2.22 Å (5 O), In at 2.54 Å (6 O)", "its_metals": "Ga at 1.67 Å (3 O), In at 2.30 Å (5 O), In at 2.36 Å (5 O)", "Bader_charge_e": -0.09}], "atoms_within_3.5_Å_of_the_moving_H_xyz": "H 0.00 0.00 0.00; O 1.33 -0.09 -0.42; Ga -0.32 0.36 1.60; In 0.45 -1.79 -1.38; In -2.12 0.63 -0.83; O 0.90 -0.96 2.20; O -1.10 -0.69 -2.23; O 0.08 2.20 1.45; In 1.02 2.36 -1.02; O -1.02 2.45 -0.90; Zn 2.05 -2.19 1.08; O -1.39 0.37 3.10; In 3.42 0.41 0.15; O -2.81 1.78 1.05", "imaginary_wavenumber_cm⁻¹": 1347}, "end": {"hydrogen_is": "a hydroxyl", "hydrogen": [{"nearest_O_Å": 0.964, "next_O_Å": 2.28, "between_those_O_Å": 2.71, "nearest_O's_metals": "In at 2.23 Å (5 O), In at 2.23 Å (5 O), Zn at 2.24 Å (5 O)", "Bader_charge_e": 0.52}], "trapped_electrons": {"of_the_highest_filled_level": "Ga with 3 O has 23% (and gains 0.85 e), In with 5 O has 10% (and gains 0.28 e)", "closest_of_those_metals": "Ga–In at 2.80 Å, against 3.35 in the perfect film"}}, "end_over_the_start_eV": {"r²SCAN": 0.82, "HSE06": 0.82, "DD-PBE0": 0.84, "HISS": 1.08}, "barrier_eV": {"r²SCAN": 1.78, "HSE06": 1.97, "DD-PBE0": 2.0, "HISS": 2.38}, "barrier's_range_across_methods": {"eV": 0.59, "percent_of_their_mean": 29}, "zero-point_change_eV": -0.11, "rates": {"100 °C": {"prefactor_THz": 16000.0, "log10_of_the_rate_per_second": {"r²SCAN": -7.9, "HSE06": -10.5, "DD-PBE0": -10.9, "HISS": -15.9}, "range_in_decades": 8.0, "H's_rate_over_D's": 4.0}, "250 °C": {"prefactor_THz": 4200.0, "log10_of_the_rate_per_second": {"r²SCAN": -1.6, "HSE06": -3.4, "DD-PBE0": -3.7, "HISS": -7.3}, "range_in_decades": 5.7, "H's_rate_over_D's": 2.1}, "400 °C": {"prefactor_THz": 2700.0, "log10_of_the_rate_per_second": {"r²SCAN": 2.1, "HSE06": 0.7, "DD-PBE0": 0.4, "HISS": -2.4}, "range_in_decades": 4.4, "H's_rate_over_D's": 1.7}}, "notes": ["At the saddle, relaxing in HSE06 led to another structure, with a move of 0.6 Å, so that has no value.", "At the end, relaxing in HSE06 led to another structure, with a move of 0.6 Å, so that has no value.", "Its prefactor is unusually large, as the modes are much softer at the saddle. The harmonic rate may be too high, or another of its saddles may limit it."]}]}], "note_on_the_runs": "A run of rough relaxations has up to four, with the time of all and the steps of the longest.", "run_times": ["rough r²SCAN relaxations of a search, in our DFT code, 9 runs (174 atoms): 308 to 686 s each on 8 vCPUs (AMD EPYC).", "rough r²SCAN bands, with their saddles and descents, in our DFT code, 29 runs (174 atoms): 115 to 4,452 s each on 8 vCPUs (AMD EPYC, Intel Xeon).", "r²SCAN saddle search and single point, in our DFT code, 5 runs (174 atoms): 267 to 600 s each on 8 vCPUs (AMD EPYC, Intel Xeon).", "single points in HSE06, DD-PBE0, HISS, with the search for lower states, in our DFT code, 2 runs (174 atoms): 48 to 49 s each on one H100.", "HSE06 saddle search and single point, in our DFT code (174 atoms): 42 s on one H100.", "r²SCAN relaxation and single point, in our DFT code, 4 runs (174 atoms): 255 to 474 s each on 8 vCPUs (AMD EPYC, Intel Xeon).", "HSE06 relaxation and single point, in our DFT code (174 atoms): 32 s on one H100.", "the whole cell's rough r²SCAN force constants, by finite differences, in our DFT code, 4 runs (174 atoms): 192 to 226 s each on one H200.", "the whole cell's rough r²SCAN force constants, by finite differences, in our DFT code (174 atoms): 221 s on one H100.", "single points in HSE06, DD-PBE0, HISS, with the search for lower states, in our DFT code, 6 runs (174 atoms): 40 to 132 s each on one H200.", "HSE06 saddle search and single point, in our DFT code, 3 runs (174 atoms): 32 to 68 s each on one H200.", "HSE06 relaxation and single point, in our DFT code, 3 runs (174 atoms): 23 to 33 s each on one H200."]}